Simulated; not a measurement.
{"property": "nucleation of a metal on a surface: a small cluster, flat against heaped", "metal": "Mg", "atoms": 6, "substrate": "bare TiN(100)", "series": ["Mg clusters on bare TiN(100), by the number of atoms", "Clusters of 6 atoms on bare TiN(100), by the metal", "Clusters of 6 Mg atoms, by the substrate"], "slab": "The slab was cut from the bulk crystal, with 4 atomic layers. The lowest 2 are held at the bulk's places. Its cell has 104 atoms. ", "method": "Plane-wave PAW DFT, with a dipole correction, a 3×3 k-mesh and 0.15 eV of Gaussian smearing, from which the energies are extrapolated to none. r²SCAN+rVV10 (cutoff 510 eV) chose the structures. RPBE (510 eV) and PBEsol (510 eV) relaxed those again wherever they give a value, with no wider search. All are on r²SCAN+rVV10's lattice. In the DFT code each final energy had a search for lower electronic states with collinear spins, which doesn't try every magnetic order. There is no spin–orbit, zero-point or thermal term, and no vibrations were calculated. The free atom is in each method's lowest state, which needn't be the real atom's.", "search": "The learned potentials PET-MAD-S v1.6.0 and PET-OMat-S v1.0.0 (with D3) and a third one relaxed 490 random, grown and altered starts, and any that split or came within 4.3 Å of its periodic image was dropped. r²SCAN+rVV10 at 450 eV on a 2×2 k-mesh shifted off Γ began to relax 19 of their low structures, and went on with 7, of which 2 had the full settings. A potential also chose some of the relaxations' steps, but every structure here ends on DFT's own forces (at most 0.06 eV/Å, or 0.08 in the other relaxed methods).", "definitions": "A cluster is heaped if an atom sits on top of others, or stands over 1.2 Å above one and clearly further from the slab, so an upright one counts. Any other is called flat, and can be tilted, puckered or even three-dimensional. Either may be a saddle. One under which a bond of the slab has parted counts apart, as reacted. Reactions, alloying and defects weren't searched for. But for their difference, the energies are of the lower of flat and heaped, and a positive binding is a gain.", "known_errors": "This method missed our own marks against measurements. In r²SCAN+rVV10, dimers' binding on metals had a median error of 47% (0.09 eV; always guessing the measured median gives 34%), too strong in 6 of 14, with the right sign in 10 of 11 changes over 0.1 eV. Lone atoms' binding, nearly all on metals, had a median error of 26% (0.53 eV; always guessing the measured median gives 15%), too strong in 21 of 26, with the right sign in 48 of 62 changes over 0.1 eV. Whether the flat cluster of six is the lower gave the observed wetting in 50 of 59 pairs, and wrongly said 'wets' in 9 and 'does not wet' in 0, while guessing that metals alone are wetted gets 50. No nitride, silica or passivated face was among these. A search of twice the effort from another seed, on 25 random pairs of this sort, ended over 0.1 eV lower for 8 of 129 structures and as much higher for 1 (by at most 1.2 eV, or 11% of that one's binding against free atoms). It found 6 forms that the first hadn't, and missed 3. With a denser mesh (and a metal one layer thicker) or a wider sheet, the binding per atom of 12 clusters of four against free atoms moved by at most 0.09 eV (2%). Heaped less flat moved by at most 0.11 eV (10% of its mean size), but for one case whose new search missed the lowest heap, by 2.0 eV.", "doubts": ["Some of these results are doubtful; see the notes after them."], "energies_eV": {"heaped less flat, for the whole cluster (positive if flat is lower)": {"r²SCAN+rVV10": 0.59, "RPBE": 0.16, "PBEsol": 0.47}, "binding per atom, against lone adatoms": {"r²SCAN+rVV10": 0.65, "RPBE": 0.56, "PBEsol": 0.64}, "binding of the last atom, against a lone adatom": {"r²SCAN+rVV10": 0.76, "RPBE": 0.64, "PBEsol": 0.74}, "energy per atom over the bulk metal": {"r²SCAN+rVV10": 0.34, "RPBE": 0.53, "PBEsol": 0.36}, "binding per atom, against free atoms": {"r²SCAN+rVV10": 1.48, "RPBE": 0.8, "PBEsol": 1.35}, "binding against two clusters, of 4 and 2 atoms": {"r²SCAN+rVV10": 0.8, "RPBE": 0.71, "PBEsol": 0.81}, "binding against two clusters, of 3 and 3 atoms": {"r²SCAN+rVV10": 1.14, "RPBE": 1.03, "PBEsol": 1.14}}, "agreement_on_the_sign": {"heaped less flat, for the whole cluster (positive if flat is lower)": "all 3 methods agree", "binding per atom, against lone adatoms": "all 3 methods agree"}, "structures_in_r²SCAN+rVV10": {"surface_cell_ang": [[10.77, 0.0], [0.0, 10.77]], "flat": {"shape": "planar", "raised_atoms": 0, "distances_between_neighbours_ang": [2.95, 2.96, 2.97, 2.98, 2.98, 3.06], "each_atom's_nearest_in_the_slab_ang": ["N 2.16", "N 2.17", "N 2.15", "N 2.15", "N 2.16", "N 2.14"], "heights_over_the_clean_slab's_highest_atom_but_H_ang": [2.15, 2.13, 2.14, 2.13, 2.14, 2.13], "largest_move_of_a_slab_atom_but_H_ang": 0.09, "atoms'_Hirshfeld_moments_muB": [0.0, 0.0, 0.1, 0.1, 0.0, 0.2], "moment_of_the_cell_muB": 1.0, "work_function_eV": 3.63, "binding_within_the_cluster_lifted_off_and_frozen_eV": 1.21, "binding_of_that_frozen_cluster_to_the_slab_eV": 7.65, "distance_to_its_periodic_image_ang": 6.0, "atoms_from_its_middle_ang": ["Mg 2.18 1.52 0.01", "Mg 0.66 -1.01 0.00", "Mg -1.91 0.66 0.00", "Mg -1.12 -3.39 -0.01", "Mg -3.62 -1.78 0.00", "Mg 3.80 4.00 0.00"], "nearest_slab_atoms_ang": ["N 3.87 4.03 -2.14", "N -1.93 0.73 -2.14", "N -1.10 -3.43 -2.16", "N 2.20 1.55 -2.15", "N -3.59 -1.76 -2.16", "N 0.56 -0.94 -2.17", "Ti 2.67 -0.55 -2.24", "Ti 1.01 -3.05 -2.23", "Ti -1.50 -1.35 -2.27", "Ti 1.76 3.66 -2.26", "Ti 0.13 1.17 -2.24", "Ti -3.21 -3.87 -2.21", "Ti 4.31 1.94 -2.26", "Ti -4.03 0.33 -2.23", "Ti -5.68 -2.19 -2.27", "Ti 3.46 6.13 -2.26", "Ti -0.69 -5.52 -2.28", "Ti 5.96 4.45 -2.26", "Ti -2.36 2.83 -2.28"]}, "heaped": {"shape": "three-dimensional", "raised_atoms": 1, "distances_between_neighbours_ang": [2.96, 2.96, 2.97, 2.97, 3.01, 3.06, 3.06, 3.08, 3.15], "each_atom's_nearest_in_the_slab_ang": ["N 2.16", "N 2.20", "Ti 4.50", "N 2.16", "N 2.17", "N 2.14"], "heights_over_the_clean_slab's_highest_atom_but_H_ang": [2.17, 2.17, 4.42, 2.15, 2.16, 2.14], "largest_move_of_a_slab_atom_but_H_ang": 0.09, "atoms'_Hirshfeld_moments_muB": [0.1, 0.0, 0.0, 0.1, 0.0, 0.1], "moment_of_the_cell_muB": 0.7, "work_function_eV": 3.74, "binding_within_the_cluster_lifted_off_and_frozen_eV": 2.2, "binding_of_that_frozen_cluster_to_the_slab_eV": 6.08, "distance_to_its_periodic_image_ang": 5.9, "atoms_from_its_middle_ang": ["Mg -1.01 1.56 -0.37", "Mg 1.51 -0.10 -0.37", "Mg -0.66 -0.48 1.88", "Mg -0.24 -2.50 -0.38", "Mg -2.72 -0.87 -0.38", "Mg 3.11 2.39 -0.39"], "nearest_slab_atoms_ang": ["N 3.08 2.44 -2.54", "N -0.22 -2.55 -2.54", "N -1.05 1.63 -2.53", "N -2.72 -0.88 -2.55", "N 1.45 -0.05 -2.56", "Ti -0.63 -0.46 -2.62", "Ti 3.55 0.34 -2.63", "Ti 1.01 2.06 -2.63", "Ti 1.89 -2.16 -2.63", "Ti 5.18 2.87 -2.64", "Ti -3.16 1.22 -2.61", "Ti -2.32 -2.99 -2.61", "Ti -4.81 -1.30 -2.67", "Ti 2.69 4.55 -2.66", "Ti 0.20 -4.64 -2.67", "Ti -1.48 3.72 -2.67"]}}, "lone_adatom": {"binding_against_the_free_atom_eV": {"r²SCAN+rVV10": 0.83, "RPBE": 0.24, "PBEsol": 0.72}, "in_r²SCAN+rVV10": {"each_atom's_nearest_in_the_slab_ang": ["N 2.16"], "heights_over_the_clean_slab's_highest_atom_but_H_ang": [2.17], "largest_move_of_a_slab_atom_but_H_ang": 0.07, "bader_charge_e": 0.4, "atoms'_Hirshfeld_moments_muB": [0.0], "moment_of_the_cell_muB": 0.0, "work_function_eV": 3.38}}, "free_atom's_unpaired_electrons": {"r²SCAN+rVV10": 0.0, "RPBE": 0.0, "PBEsol": 0.0}, "bulk_metal_cohesive_energy_eV": {"r²SCAN+rVV10": 1.82, "RPBE": 1.33, "PBEsol": 1.72}, "clean_slab_in_r²SCAN+rVV10": {"work_function_eV": 2.77}, "other_runs": "Those of the lone adatom, the clean slab and the other references are in this pair's record of two atoms, and each smaller cluster's in its own.", "notes_on_the_results": {"doubts": ["With 4, 5 and 6 Mg a learned potential gave a lower structure that came too near its periodic image, such as an endless chain, so a larger cell may hold a lower and longer shape."]}, "run_times": ["relaxations with a learned potential, and not DFT, 5 runs (110 atoms): 1 to 25 s each on one shared H100.", "search for a cluster's structures on the learned potential PET-MAD-S v1.6.0 (110 atoms): 386 s on 8 vCPUs (AMD EPYC).", "search for a cluster's structures on the learned potential PET-OMat-S v1.0.0 (110 atoms): 340 s on 8 vCPUs (Intel Xeon).", "r²SCAN+rVV10 points of a first look at a cluster, in the DFT code, 4 runs (110 atoms): 10 to 18 s each on one H100.", "r²SCAN+rVV10 points of a first look at a cluster (first steps chosen on PET-MAD-S v1.6.0, corrected to them), in the DFT code, 4 runs (110 atoms): 18 to 34 s each on one H100.", "r²SCAN+rVV10 points of a first look at a cluster (first steps chosen on PET-OMat-S v1.0.0, corrected to them), in the DFT code, 11 runs (110 atoms): 16 to 27 s each on one H100.", "r²SCAN+rVV10 points that relax a cluster (first steps chosen on PET-OMat-S v1.0.0, corrected to them), in the DFT code, 5 runs (110 atoms): 31 to 37 s each on one H100.", "r²SCAN+rVV10 points that relax a cluster, with the search for lower states, in the DFT code (110 atoms): 117 s on one H100.", "r²SCAN+rVV10 points that relax a cluster, with the search for lower states (first steps chosen on PET-OMat-S v1.0.0, corrected to them), in the DFT code (110 atoms): 86 s on one H100.", "RPBE points that relax a cluster, with the search for lower states, in the DFT code (110 atoms): 45 s on one H100.", "PBEsol points that relax a cluster, with the search for lower states, in the DFT code (110 atoms): 40 s on one H100.", "r²SCAN+rVV10 single points of a cluster lifted off its slab, with the search for lower states, in the DFT code, 2 runs (6 atoms): 14 to 15 s each on one H100.", "RPBE points that relax a cluster, with the search for lower states (first steps chosen on PET-OMat-S v1.0.0, corrected to them), in the DFT code (110 atoms): 61 s on one H100.", "PBEsol points that relax a cluster, with the search for lower states (first steps chosen on PET-OMat-S v1.0.0, corrected to them), in the DFT code (110 atoms): 49 s on one H100."]}